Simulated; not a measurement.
{"series": "Pairs of C on a site of O with a defect on a site of Hf in monoclinic HfO2, at the charge 0", "what_changes": "the partner", "about": "These values are gathered from the members' own records, and the series may have further members that aren't given here. A pair of members is compared in the methods that have both. The methods disagree on it if two put it in opposite orders, each by more than any stated margin, and it's otherwise too close to tell if one is within that margin. Signs are counted likewise. A percentage is null where the mean size is within the margin. Agreement between methods doesn't show that they're right.", "quantities": [{"quantity": "the relaxation volume, in Å³", "methods_and_checks": ["Plane-wave PAW DFT, from supercells' stresses, with each method on its own lattice. Against measurements, and as a share of their mean size, HSE06 missed the volumes of 12 dopants in Si, Ge, GaAs and diamond by 20% on average, the pressure shifts of 16 levels in Si, Ge, GaAs and InP by 19%, and the traceless dipoles of 6 defects in Si and diamond by 26%, with every clear sign right. Most of those levels' shifts are largely the band's own. No other host was checked, and so no oxide or nitride."], "members": [{"member": "Ca on a site of Hf", "HSE06": 9.8, "DD-r²SCAN": 11.4, "r²SCAN": 11.3}, {"member": "In on a site of Hf", "HSE06": 7.2, "DD-r²SCAN": 8.0, "r²SCAN": 8.1}, {"member": "La on a site of Hf", "HSE06": 18.8, "DD-r²SCAN": 18.3, "r²SCAN": 18.3}, {"member": "Lu on a site of Hf", "HSE06": 7.3, "DD-r²SCAN": 7.9, "r²SCAN": 7.7}, {"member": "Mg on a site of Hf", "HSE06": 1.4, "DD-r²SCAN": 2.8, "r²SCAN": 2.7}, {"member": "W on a site of Hf", "HSE06": -0.6, "DD-r²SCAN": -0.3, "r²SCAN": -0.2}, {"member": "Y on a site of Hf", "HSE06": 9.1, "DD-r²SCAN": 10.0, "r²SCAN": 10.2}], "agreement": {"margin": 0.7, "all methods": {"on_each_member's_sign": {"agree": 6, "disagree": 0, "too_close_to_tell": 1}, "on_each_pair's_order": {"agree": 19, "disagree": 0, "too_close_to_tell": 2}}, "DD-r²SCAN against HSE06": {"on_each_member's_sign": {"agree": 6, "disagree": 0, "too_close_to_tell": 1}, "on_each_pair's_order": {"agree": 19, "disagree": 0, "too_close_to_tell": 2}, "mean_difference": 0.729, "mean_absolute_difference_as_percent_of_the_mean_size": 11.3, "mean_absolute_difference_in_changes_between_members_as_percent_of_their_mean_size": 11.4}, "r²SCAN against HSE06": {"on_each_member's_sign": {"agree": 6, "disagree": 0, "too_close_to_tell": 1}, "on_each_pair's_order": {"agree": 19, "disagree": 0, "too_close_to_tell": 2}, "mean_difference": 0.729, "mean_absolute_difference_as_percent_of_the_mean_size": 11.3, "mean_absolute_difference_in_changes_between_members_as_percent_of_their_mean_size": 11.1}}}]}